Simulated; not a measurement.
{"subject": "a clean grain boundary", "material": "Al3Sc (L12)", "boundary": "Σ3 (110) twist boundary", "method": "Plane-wave PAW DFT in our DFT code, at 0 K, without vibrations or spin–orbit coupling. The cell is a periodic bicrystal of 112 atoms, with two equivalent boundaries about 14 Å apart. r²SCAN relaxed its atoms (to 0.01 eV/Å, from a shaken start in place of the program's test for saddles) and its third vector, with the other two held at r²SCAN's bulk lattice. The boundary's energy is the bicrystal's excess over the perfect crystal, on the same k-points in the plane. The work of separation is the energy to part one boundary into two faces in the same repeat, so it has no plastic work and no larger reconstruction. The faces are as the cut leaves them, and may keep part of the boundary. r²SCAN relaxed the faces on a coarser mesh, and their energy is on the bicrystal's. The values in PBEsol and RPBE are single points on r²SCAN's structures, scaled evenly to each method's own bulk volume. The bicrystal's mesh has 48 k-points, a Gaussian smearing of 0.15 eV is extrapolated to none, and the smooth cutoff's middle is 450 eV in r²SCAN, 450 eV in PBEsol and 450 eV in RPBE. The search for lower electronic states was on for these energies.", "search": "Potentials only proposed the structures. 2,072 trials, many with annealing, varied the grains' slide and the boundary's number of atoms, in repeats of up to 2 coincidence cells, at the crystal's own composition. Most ran on the learned potential NEP89, and the learned potential PET-MAD ranked the best. The first two searches, which were independent, ended on the same energy. r²SCAN relaxed 7 candidates, and this is the lowest that ended soundly, or the simplest within 0.003 J/m² plus 0.7% of it. The cut is the weakest that the potential found among 88 flat and wavy ones, with the two weakest compared in r²SCAN.", "lab_check": "Our energies of conducting compounds' boundaries have no lab check, as we found no usable measurement.", "our_tests": "These are of samples from all our crystals. Of 62 boundaries searched again, about three times as long and from other seeds, 4 fell by 3 to 5% in energy and no other by over 1%. In 30, grains 1.7 times as thick changed the energy by 1.3% on average (at most 6.5%), and the excess volume by 0.03 Å (10% of its mean). Relaxing 13 again, with no symmetry and the program's own tolerances and test for saddles, left 12 within 0.5%, while one grain of the other transformed. On six, VASP's r²SCAN was within 3% of our DFT code's in the work of separation, and in the energy within 4%, or 0.003 J/m² for a twin of 0.02.", "doubts": ["Its work of separation is an upper bound, as a larger repeat or a further search may find a weaker cut."], "geometry": {"disorientation_deg": 60, "lower_grain's_directions": {"x": "[1-12]", "y": "[1-1-1]"}, "r²SCAN_lattice_constants_A": [4.087, 4.087, 4.087], "in_series": ["twist on (110), at 70.5° (the twist angle)"]}, "boundary_energy_J_m2": {"r²SCAN": 1.082, "PBEsol": 1.039, "RPBE": 0.893}, "work_of_separation_J_m2": {"r²SCAN": 2.2, "PBEsol": 2.4, "RPBE": 1.88}, "agreement": "The methods agree on the sign of the boundary's energy, and span 17% of r²SCAN's value. The methods agree on the sign of the work of separation, and span 24% of r²SCAN's value.", "r²SCAN_plain_faces": {"about": "r²SCAN relaxed the perfect crystal's slab, 14 Å thick or more and in its smallest repeat, at the flat cut on this plane that the potential found weakest. Where the grains' planes differ, it's the mean of their two slabs. The work to those faces is the work of that cleaving less the boundary's energy.", "work_of_cleaving_the_perfect_crystal_J_m2": 3.17, "work_of_separation_to_those_faces_J_m2": 2.08}, "r²SCAN_form": {"about": "A bond joins unlike atoms within 3.61 Å, so any between like atoms go uncounted. An atom is disturbed if its nearest shells, of twelve or more atoms, lie, as a root mean square, over a tenth of the shortest bond from their places in either grain. A hole's radius is the distance from its middle to the nearest nucleus. Counts are for one boundary.", "excess_volume_A3_per_A2": 0.46, "repeat_in_coincidence_cells": 1, "repeat's_area_A2": 70.9, "the_boundary's_plane_is": "no mirror or glide plane", "disturbed_atoms_per_nm2": 32.5, "net_bonds_missing_per_nm2": 8.5, "bonds_cut_in_separation_per_nm2": 18.3, "shortest_distances_A": {"bicrystal": {"Al–Al": 2.63, "Al–Sc": 2.71, "Sc–Sc": 3.09}, "bulk": {"Al–Al": 2.89, "Al–Sc": 2.89, "Sc–Sc": 4.09}}, "roomiest_hole's_radius_A": {"bicrystal": 2.19, "bulk": 2.04}}, "r²SCAN_sites": {"about": "The 12 most disturbed of the boundary's unlike sites, and then the bulk's.", "columns": ["element", "height_over_the_boundary_A", "in_each_repeat", "bonds", "shortest_bond_A", "mean_bond_A", "voronoi_volume_A3"], "rows": [["Al", 0.43, 1, 3, 2.92, 3.0, 19.2], ["Al", -0.19, 1, 4, 2.86, 3.09, 19.7], ["Al", 0.21, 1, 5, 2.88, 3.16, 19.7], ["Al", 0.66, 1, 4, 2.78, 2.89, 17.8], ["Sc", -0.33, 1, 12, 2.89, 3.09, 20.1], ["Sc", -0.66, 1, 10, 2.71, 2.82, 17.3], ["Al", -1.67, 1, 3, 2.81, 2.93, 19.2], ["Al", 1.6, 1, 4, 2.86, 3.11, 19.0], ["Al", -0.65, 1, 3, 2.75, 2.8, 17.2], ["Al", -1.94, 1, 3, 2.92, 2.95, 18.4], ["Al", 0.63, 1, 3, 2.83, 2.89, 17.6], ["Al", 1.86, 1, 4, 2.94, 2.97, 17.7], ["Sc", "bulk", null, 12, 2.89, 2.89, 17.1], ["Al", "bulk", null, 4, 2.89, 2.89, 17.1]]}, "r²SCAN_other_forms": [{"repeat_in_coincidence_cells": 2, "boundary_energy_J_m2": 1.08, "excess_volume_A3_per_A2": 0.47}, {"repeat_in_coincidence_cells": 2, "boundary_energy_J_m2": 1.094, "excess_volume_A3_per_A2": 0.48}], "r²SCAN_structure": {"about": "The relaxed bicrystal, in Cartesian Å. One boundary lies at z = 13.94, and the other at about -1.", "cell": [[10.01, 0.0, 0.0], [0.0, 7.078, 0.0], [2.873, -1.613, 27.889]], "atoms": ["Al 6.95 5.78 0.26", "Al 5.02 3.55 0.33", "Al 9.90 3.64 0.37", "Al 1.60 5.88 0.53", "Al 8.36 1.16 0.58", "Al 3.32 1.24 0.58", "Sc 4.23 5.89 1.80", "Al 2.49 3.59 1.86", "Al 9.19 5.89 1.90", "Sc 7.48 3.52 1.92", "Al 5.84 1.18 1.97", "Sc 0.83 1.22 2.00", "Al 5.00 3.55 3.33", "Al 6.68 5.88 3.35", "Al 10.00 3.58 3.35", "Al 1.68 5.89 3.36", "Al 3.34 1.16 3.38", "Al 8.35 1.19 3.40", "Sc 2.50 3.54 4.79", "Al 4.18 5.89 4.79", "Sc 5.84 1.18 4.82", "Al 7.51 3.55 4.83", "Al 0.84 1.19 4.83", "Sc 9.17 5.91 4.84", "Al 1.68 5.89 6.25", "Al 6.66 5.89 6.26", "Al 10.01 3.54 6.27", "Al 5.01 3.54 6.27", "Al 3.35 1.18 6.27", "Al 8.33 1.19 6.28", "Sc 0.84 1.17 7.70", "Al 9.17 5.89 7.70", "Al 2.51 3.53 7.71", "Sc 4.17 5.90 7.71", "Al 5.83 1.19 7.74", "Sc 7.51 3.54 7.74", "Al 1.66 5.89 9.13", "Al 6.67 5.92 9.15", "Al 8.33 1.19 9.18", "Al 10.02 3.50 9.18", "Al 3.33 1.19 9.19", "Al 5.01 3.53 9.20", "Sc 9.18 5.86 10.53", "Al 4.17 5.90 10.56", "Sc 2.53 3.56 10.62", "Al 10.83 1.19 10.64", "Al 7.52 3.49 10.67", "Sc 5.78 1.19 10.74", "Al 1.65 5.92 11.96", "Al 6.69 5.84 11.96", "Al 8.41 1.20 12.01", "Al 10.12 3.44 12.16", "Al 4.99 3.53 12.21", "Al 3.06 1.30 12.28", "Sc 4.17 6.00 13.29", "Al 9.23 5.96 13.30", "Sc 7.60 3.59 13.62", "Al 2.65 3.63 13.76", "Al 5.09 1.51 14.15", "Al 9.71 1.50 14.38", "Al 1.58 6.21 14.57", "Al 6.60 -0.81 14.61", "Al 10.47 3.83 15.54", "Sc 5.42 3.87 15.80", "Al 7.31 1.56 15.80", "Sc 2.34 1.57 15.80", "Al 4.01 -0.75 15.98", "Sc 9.03 -0.82 16.02", "Al 8.07 3.85 17.15", "Al 9.80 1.58 17.28", "Al 4.78 1.56 17.32", "Al 3.06 3.91 17.33", "Al 6.47 -0.84 17.36", "Al 11.48 -0.77 17.36", "Sc 10.57 3.92 18.69", "Al 5.59 3.89 18.75", "Sc 7.29 1.56 18.76", "Al 2.27 1.57 18.77", "Sc 3.95 -0.80 18.79", "Al 8.95 -0.80 18.79", "Al 8.11 3.90 20.20", "Al 3.09 3.89 20.21", "Al 11.45 -0.81 20.21", "Al 6.44 -0.81 20.21", "Al 9.80 1.57 20.22", "Al 4.77 1.57 20.22", "Al 3.93 -0.82 21.63", "Sc 8.93 -0.81 21.64", "Al 10.62 3.89 21.65", "Sc 5.59 3.91 21.66", "Al 7.29 1.57 21.68", "Sc 2.31 1.55 21.74", "Al 11.41 -0.84 23.06", "Al 6.42 -0.77 23.07", "Al 9.82 1.56 23.10", "Al 8.11 3.91 23.11", "Al 3.09 3.89 23.14", "Al 4.81 1.61 23.28", "Sc 3.86 -0.80 24.40", "Al 8.87 -0.86 24.45", "Sc 10.54 3.90 24.62", "Al 5.58 3.91 24.62", "Sc 7.46 1.60 24.63", "Al 12.43 1.63 24.88", "Al 6.28 -0.80 25.82", "Al 11.31 -0.75 25.85", "Al 3.17 3.97 26.05", "Al 7.79 3.96 26.27", "Al 10.24 1.84 26.66", "Sc 5.28 1.88 26.81", "Al 3.66 -0.49 27.13", "Sc 8.71 -0.54 27.13"]}, "run_times": ["search for the boundary's low forms, on the learned potential NEP89 (in LAMMPS) and the learned potential PET-MAD, 2 runs: 1,206 to 1,289 s each on 16 vCPUs (AMD EPYC, Intel Xeon).", "r²SCAN relaxation of the bulk, in our DFT code (4 atoms): 14 s on 16 vCPUs (AMD EPYC).", "r²SCAN relaxation of one form of the boundary, with single points of it and of the perfect crystal, in our DFT code, 4 runs (104 to 124 atoms): 369 to 497 s each on 16 vCPUs (AMD EPYC).", "r²SCAN relaxation of one form of the boundary, with single points of it and of the perfect crystal, in our DFT code, 3 runs (248 to 272 atoms): 387 to 561 s each on 32 vCPUs (AMD EPYC).", "r²SCAN single points of the bicrystal and the perfect crystal, in our DFT code, 8 runs (104 to 272 atoms): 34 to 75 s each on one H100.", "search for the weakest cut, on the learned potential PET-MAD (112 atoms): 138 s on 16 vCPUs (AMD EPYC).", "r²SCAN relaxation and single point of the cleaved cell, in our DFT code, 2 runs (112 atoms): 444 to 475 s each on 32 vCPUs (AMD EPYC).", "PBEsol relaxation of the bulk, in our DFT code (4 atoms): 10 s on 16 vCPUs (AMD EPYC).", "PBEsol single points of the bicrystal and the perfect crystal, in our DFT code (112 atoms): 23 s on one H100.", "PBEsol single point of the cleaved cell, in our DFT code (112 atoms): 181 s on 32 vCPUs (AMD EPYC).", "RPBE relaxation of the bulk, in our DFT code (4 atoms): 14 s on 16 vCPUs (AMD EPYC).", "RPBE single points of the bicrystal and the perfect crystal, in our DFT code (112 atoms): 23 s on one H100.", "RPBE single point of the cleaved cell, in our DFT code (112 atoms): 209 s on 32 vCPUs (AMD EPYC).", "search for the perfect crystal's weakest flat cut, on the learned potential PET-MAD (20 atoms): 18 s on 8 vCPUs (AMD EPYC).", "r²SCAN relaxation and single point of the cleaved cell, in our DFT code (20 atoms): 225 s on 8 vCPUs (Intel Xeon)."]}